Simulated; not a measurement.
{"formula": "Ta2Al5Ge5", "space_group": "Cmcm", "property": "Bader charges", "method": {"name": "r²SCAN, with Bader's analysis of the density", "program": "our DFT code", "known_error": "In our tests on over 100 crystals, our DFT code's and VASP's mean charges of an element differed by 0.01 e in the median, and by about 0.3 e at most, in perchlorates, where our DFT code's match a calculation with all the electrons."}, "notes": ["Sites are numbered by element in the order of the structure's list, and are given only where an element's atoms differ by 0.05 e or more.", "A Bader charge is not an oxidation state: in a salt it's usually smaller, and in an alloy it also counts how the atoms share the space.", "Our own script averages the atoms' charges, and gives any maximum of the density on a bond between two like atoms of a non-metal or metalloid to those atoms.", "Electrons between the atoms, as in an electride, count as an atom's unless the density has a maximum there.", "The values leave out spin–orbit coupling."], "values": {"mean_charges_e": {"Ta": 0.44, "Al": 1.29, "Ge": -1.47}, "charges_of_unlike_sites_e": {"Al1": 1.17, "Al2": 1.28, "Al3": 1.36, "Ge1": -1.43, "Ge2": -1.67, "Ge3": -1.28}, "mean_basin_volumes_Å3": {"Ta": 16.4, "Al": 10.4, "Ge": 25.4}}, "structure": {"cell": {"a": 5.569, "b": 13.194, "c": 11.547}, "sites": [["Ta", "8g", 0.2484, 0.1085, 0.25], ["Al", "4c", 0, 0.2907, 0.25], ["Al", "8f", 0, 0.0448, 0.6275], ["Al", "8f", 0, 0.3333, 0.5431], ["Ge", "4c", 0, 0.7821, 0.25], ["Ge", "8f", 0, 0.1571, 0.0508], ["Ge", "8f", 0, 0.462, 0.1321]], "relaxed_in": "r²SCAN", "starting_structure": "a guess, made by putting other elements into another crystal's structure, and relaxing or resizing it with learned potentials"}, "ground_state": {"method": "r²SCAN", "program": "our DFT code", "energy_above_hull_meV_per_atom": 99, "magnetic_order": "none"}, "run_times": {"this_property": ["Our DFT code, r²SCAN single point with Bader charges (24 atoms, 240 k-points): 19 s on 16 vCPUs (AMD EPYC)."]}}